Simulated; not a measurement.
{"property": "nucleation of a metal on a surface: a small cluster, flat against heaped", "metal": "Ag", "atoms": 4, "substrate": "TiN(111), with a full layer of F in the places of the next N", "series": ["Ag clusters on TiN(111), with a full layer of F in the places of the next N, by the number of atoms", "Clusters of 4 atoms on TiN(111), with a full layer of F in the places of the next N, by the metal", "Clusters of 4 Ag atoms, by the substrate"], "slab": "The slab was cut from the bulk crystal, with 7 atomic layers, of which 4 are Ti. The lowest 3 are held at the bulk's places. A held layer of O covers its back. Its cell has 108 atoms. The full, ordered layer is an idealised ending.", "method": "Plane-wave PAW DFT, with a dipole correction, a 3×3 k-mesh and 0.15 eV of Gaussian smearing, from which the energies are extrapolated to none. r²SCAN+rVV10 (cutoff 570 eV) chose the structures. RPBE (510 eV) and PBEsol (510 eV) relaxed those again wherever they give a value, with no wider search. All are on r²SCAN+rVV10's lattice. In the DFT code each final energy had a search for lower electronic states with collinear spins, which doesn't try every magnetic order. There is no spin–orbit, zero-point or thermal term, and no vibrations were calculated. The free atom is in each method's lowest state, which needn't be the real atom's.", "search": "The learned potentials PET-MAD-S v1.6.0 and PET-OMat-S v1.0.0 (with D3) and a third one relaxed 450 random, grown and altered starts, and any that split or came within 4.3 Å of its periodic image was dropped. r²SCAN+rVV10 at 450 eV on a 2×2 k-mesh shifted off Γ began to relax 16 of their low structures, and went on with 8, of which 4 had the full settings. A potential also chose some of the relaxations' steps, but every structure here ends on DFT's own forces (at most 0.06 eV/Å, or 0.08 in the other relaxed methods).", "definitions": "A cluster is heaped if an atom sits on top of others, or stands over 1.2 Å above one and clearly further from the slab, so an upright one counts. Any other is called flat, and can be tilted, puckered or even three-dimensional. Either may be a saddle. One under which a bond of the slab has parted counts apart, as reacted. Reactions, alloying and defects weren't searched for. But for their difference, the energies are of the lower of flat and heaped, and a positive binding is a gain.", "known_errors": "This method missed our own marks against measurements. In r²SCAN+rVV10, dimers' binding on metals had a median error of 47% (0.09 eV; always guessing the measured median gives 34%), too strong in 6 of 14, with the right sign in 10 of 11 changes over 0.1 eV. Lone atoms' binding, nearly all on metals, had a median error of 26% (0.53 eV; always guessing the measured median gives 15%), too strong in 21 of 26, with the right sign in 48 of 62 changes over 0.1 eV. Whether the flat cluster of six is the lower gave the observed wetting in 50 of 59 pairs, and wrongly said 'wets' in 9 and 'does not wet' in 0, while guessing that metals alone are wetted gets 50. No nitride, silica or passivated face was among these. A search of twice the effort from another seed, on 25 random pairs of this sort, ended over 0.1 eV lower for 8 of 129 structures and as much higher for 1 (by at most 1.2 eV, or 11% of that one's binding against free atoms). It found 6 forms that the first hadn't, and missed 3. With a denser mesh (and a metal one layer thicker) or a wider sheet, the binding per atom of 12 clusters of four against free atoms moved by at most 0.09 eV (2%). Heaped less flat moved by at most 0.11 eV (10% of its mean size), but for one case whose new search missed the lowest heap, by 2.0 eV.", "doubts": ["Some of these results are doubtful; see the notes after them."], "note": "Its flat form's atoms differ in height by 1.1 Å, so that form isn't a level layer.", "energies_eV": {"heaped less flat, for the whole cluster (positive if flat is lower)": {"r²SCAN+rVV10": 0.0}, "binding per atom, against lone adatoms": {"r²SCAN+rVV10": 1.22, "RPBE": 0.98, "PBEsol": 1.34}, "binding of the last atom, against a lone adatom": {"r²SCAN+rVV10": 1.82, "RPBE": 1.53, "PBEsol": 2.04}, "energy per atom over the bulk metal": {"r²SCAN+rVV10": 1.74, "RPBE": 1.02, "PBEsol": 1.7}, "binding per atom, against free atoms": {"r²SCAN+rVV10": 1.44, "RPBE": 0.99, "PBEsol": 1.39}, "binding against two clusters, of 2 and 2 atoms": {"r²SCAN+rVV10": 1.45, "RPBE": 0.79, "PBEsol": 1.43}}, "agreement_on_the_sign": {"binding per atom, against lone adatoms": "all 3 methods agree"}, "changes_of_form": ["In RPBE the flat cluster became heaped.", "In PBEsol the flat cluster became heaped."], "structures_in_r²SCAN+rVV10": {"surface_cell_ang": [[10.35, 0.0], [-5.17, 8.96]], "flat": {"shape": "planar", "raised_atoms": 0, "distances_between_neighbours_ang": [2.59, 2.68, 2.68, 2.71, 2.72], "each_atom's_nearest_in_the_slab_ang": ["F 2.65, F 2.90", "F 3.55", "F 3.06, F 3.34", "F 2.94, F 3.29"], "heights_over_the_clean_slab's_highest_atom_but_H_ang": [2.33, 3.4, 2.81, 2.68], "largest_move_of_a_slab_atom_but_H_ang": 0.08, "bader_charge_e": 0.24, "atoms'_Hirshfeld_moments_muB": [0.0, 0.0, 0.0, 0.0], "moment_of_the_cell_muB": 0.0, "work_function_eV": 4.24, "binding_within_the_cluster_lifted_off_and_frozen_eV": 5.03, "binding_of_that_frozen_cluster_to_the_slab_eV": 0.71, "distance_to_its_periodic_image_ang": 5.6, "atoms_from_its_middle_ang": ["Ag 1.08 0.58 -0.48", "Ag -1.00 -0.53 0.60", "Ag 1.11 -2.08 0.00", "Ag -1.18 2.04 -0.12"], "nearest_slab_atoms_ang": ["F 2.13 1.49 -2.73", "F -0.46 0.02 -2.87", "F -0.48 3.03 -2.79", "F 2.15 -1.45 -2.80", "F -3.05 1.54 -2.79", "F -0.48 -2.97 -2.79"]}, "heaped": {"shape": "planar", "raised_atoms": 1, "distances_between_neighbours_ang": [2.59, 2.68, 2.69, 2.71, 2.72], "each_atom's_nearest_in_the_slab_ang": ["F 3.01", "F 2.57, F 2.88", "F 3.62", "F 3.06, F 3.48"], "heights_over_the_clean_slab's_highest_atom_but_H_ang": [2.84, 2.3, 3.57, 2.86], "largest_move_of_a_slab_atom_but_H_ang": 0.07, "bader_charge_e": 0.22, "atoms'_Hirshfeld_moments_muB": [0.0, 0.0, 0.0, 0.0], "moment_of_the_cell_muB": 0.0, "work_function_eV": 4.24, "binding_within_the_cluster_lifted_off_and_frozen_eV": 5.03, "binding_of_that_frozen_cluster_to_the_slab_eV": 0.71, "distance_to_its_periodic_image_ang": 5.6, "atoms_from_its_middle_ang": ["Ag -1.15 2.06 -0.05", "Ag -1.00 -0.59 -0.59", "Ag 0.93 0.55 0.68", "Ag 1.23 -2.02 -0.04"], "nearest_slab_atoms_ang": ["F -2.15 -1.11 -2.83", "F 0.43 0.38 -2.90", "F -2.16 1.87 -2.89", "F 0.42 -2.62 -2.93"]}}, "lone_adatom": {"binding_against_the_free_atom_eV": {"r²SCAN+rVV10": 0.22, "RPBE": 0.02, "PBEsol": 0.04}, "in_r²SCAN+rVV10": {"each_atom's_nearest_in_the_slab_ang": ["F 2.99, F 3.00, F 3.04"], "heights_over_the_clean_slab's_highest_atom_but_H_ang": [2.47], "largest_move_of_a_slab_atom_but_H_ang": 0.01, "bader_charge_e": 0.08, "atoms'_Hirshfeld_moments_muB": [0.8], "moment_of_the_cell_muB": 1.0, "work_function_eV": 4.46}}, "free_atom's_unpaired_electrons": {"r²SCAN+rVV10": 1.0, "RPBE": 1.0, "PBEsol": 1.0}, "bulk_metal_cohesive_energy_eV": {"r²SCAN+rVV10": 3.17, "RPBE": 2.02, "PBEsol": 3.09}, "clean_slab_in_r²SCAN+rVV10": {"work_function_eV": 4.28}, "other_runs": "Those of the lone adatom, the clean slab and the other references are in this pair's record of two atoms, and each smaller cluster's in its own.", "notes_on_the_results": {"doubts": ["With 4 Ag a learned potential gave a lower structure that came too near its periodic image, such as an endless chain, so a larger cell may hold a lower and longer shape."]}, "run_times": ["relaxations with a learned potential, and not DFT, 5 runs (112 atoms): 1 to 21 s each on one shared H100.", "search for a cluster's structures on the learned potential PET-MAD-S v1.6.0 (112 atoms): 548 s on 8 vCPUs (AMD EPYC).", "search for a cluster's structures on the learned potential PET-OMat-S v1.0.0 (112 atoms): 325 s on 8 vCPUs (AMD EPYC).", "r²SCAN+rVV10 points of a first look at a cluster, in the DFT code, 4 runs (112 atoms): 120 to 306 s each on 8 vCPUs (AMD EPYC, AMD EPYC 9755, Intel Xeon).", "r²SCAN+rVV10 points of a first look at a cluster (first steps chosen on PET-MAD-S v1.6.0, corrected to them), in the DFT code, 6 runs (112 atoms): 106 to 278 s each on 8 vCPUs (AMD EPYC, AMD EPYC 9755, Intel Xeon).", "r²SCAN+rVV10 points of a first look at a cluster (first steps chosen on PET-OMat-S v1.0.0, corrected to them), in the DFT code, 6 runs (112 atoms): 108 to 191 s each on 8 vCPUs (AMD EPYC, Intel Xeon).", "r²SCAN+rVV10 points that relax a cluster (first steps chosen on PET-OMat-S v1.0.0, corrected to them), in the DFT code, 3 runs (112 atoms): 97 to 132 s each on 8 vCPUs (AMD EPYC).", "r²SCAN+rVV10 points that relax a cluster (first steps chosen on PET-MAD-S v1.6.0, corrected to them), in the DFT code, 3 runs (112 atoms): 150 to 380 s each on 8 vCPUs (AMD EPYC, Intel Xeon).", "r²SCAN+rVV10 points that relax a cluster, with the search for lower states, in the DFT code, 2 runs (112 atoms): 640 to 697 s each on 32 vCPUs (AMD EPYC, Intel Xeon).", "r²SCAN+rVV10 points that relax a cluster, with the search for lower states (first steps chosen on PET-MAD-S v1.6.0, corrected to them), in the DFT code, 2 runs (112 atoms): 769 to 926 s each on 32 vCPUs (AMD EPYC, Intel Xeon).", "RPBE points that relax a cluster, with the search for lower states (first steps chosen on PET-MAD-S v1.6.0, corrected to them), in the DFT code, 2 runs (112 atoms): 475 to 860 s each on 32 vCPUs (Intel Xeon).", "PBEsol points that relax a cluster, with the search for lower states (first steps chosen on PET-MAD-S v1.6.0, corrected to them), in the DFT code, 2 runs (112 atoms): 533 to 653 s each on 32 vCPUs (Intel Xeon).", "r²SCAN+rVV10 single points of a cluster lifted off its slab, with the search for lower states, in the DFT code, 2 runs (4 atoms): 174 to 185 s each on 8 vCPUs (Intel Xeon)."]}